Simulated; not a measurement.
{"material": "R-3m KErS₂(10-14) on P-42m AgIn₅Se₈(001)", "family": "junctions of semiconductors and insulators", "design": {"substrate": "AgIn5Se8", "film": "KErS2", "fit": 1}, "method": "One abrupt interface between two stoichiometric slabs in vacuum, at 0 K, with the film strained to the substrate. Indices are on the axes of each space group's standard setting. Each crystal was relaxed beforehand in r²SCAN+rVV10 in VASP. The learned potential PET-MAD ranked its faces and endings, and with D3 chose the arrangement, and but for magnetic metals and some other magnets set the film's thinning and inner displacements and each slab's far face, which DFT holds as they are. r²SCAN+rVV10 in our DFT code (PAW, 480 eV, dipole correction) relaxed up to 6 Å on each side of the interface, and the same atoms of each slab alone, for up to three pairs of endings. The values are those of the pair with the highest work of separation less the cost of its two cuts, which is the potential's less what the bare slabs gain in DFT. Band edges are those of the unstrained bulk crystals in HSE06, plus any spin–orbit shift from r²SCAN in VASP, lined up by the atoms' potentials in each slab's middle, and followed to the interface along any field there.", "check_against_measurements": {"summary": "The valence offsets were compared with published measurements on 103 pairs, whatever face was measured, and the conduction offsets on 40, many of them derived from measured gaps. They were 0.91 and 0.93 eV off (root mean square). Half of the valence offsets were within 0.38 eV, but 19 missed by over 1 eV, and the worst by 3.9 eV. Sorted afterwards, those with a face that is said to be made neutral by a partly filled plane, or with a warning of a field, did no better than predicting no change, and those with a gap of over 6 eV were about 1.2 eV off. The work and the dipole are unchecked. About a fifth of the library was added after this comparison: most of its magnets, ordered alloys and semimetals, every crystal of over 24 atoms, and those with Pr, Nd or a noble gas.", "properties": {"valence offset": {"bar": "missed, with a mean error in a change of 0.92 eV, against a bar of 0.35 and 1.76 for predicting no change", "least_change_taken_as_resolved": "0.95 eV"}, "conduction offset": {"bar": "missed, with a mean error in a change of 0.70 eV, against a bar of 0.35 and 1.42 for predicting no change", "least_change_taken_as_resolved": "0.95 eV"}}}, "known_limit": "Where our DFT code holds a lanthanide's 4f shell in the core, it uses pslibrary's PAW files with an added f projector. That projector was set by agreement with VASP, so a repeat in VASP isn't wholly independent.", "warnings": ["The 4f electrons of Er are held in the core, as for a trivalent atom, by pslibrary's PAW files with an added f projector that was set by agreement with VASP.", "Nothing tests how far the two crystals would react in time, or whether this interface could be grown. Other faces, endings or oxygen contents can give very different values."], "caution": "Some of these results are doubtful; see the notes after them.", "substrate": {"formula": "AgIn5Se8", "space_group": "P-42m", "lattice_lengths_A": [5.809, 5.809, 11.733], "face": "(001)", "cells_in_the_ending": 2, "outer_planes_before_relaxing": "Ag, Se₄ at 1.4 Å, In₄ at 2.9 Å", "on_the_relaxed_bare_face": "each element's outermost atom lies at a depth of 0.0 Å for Ag, 0.1 Å for Se and 1.7 Å for In", "hse06_gap_eV": 1.18, "r2scan_rvv10_gap_without_spin_orbit_coupling_eV": 0.64, "spin_orbit_coupling_included": true, "bare_ionisation_energy_eV": 6.03, "bare_electron_affinity_eV": 4.85}, "film": {"formula": "KErS2", "space_group": "R-3m", "lattice_lengths_A": [3.98, 3.98, 21.797], "face": "(10-14)", "cells_in_the_ending": 1, "outer_planes_before_relaxing": "KErS, S at 0.4 Å, KErS at 3.0 Å", "on_the_relaxed_bare_face": "each element's outermost atom lies at a depth of 0.0 Å for K, 0.0 Å for S and 0.5 Å for Er", "note": "The lattice lengths are the unstrained crystal's, and the bare levels the strained film's.", "hse06_gap_eV": 3.2, "r2scan_rvv10_gap_without_spin_orbit_coupling_eV": 2.67, "spin_orbit_coupling_included": true, "bare_ionisation_energy_eV": 5.3, "bare_electron_affinity_eV": 2.1}, "fit": "4 cells of KErS₂(10-14) on 4 of AgIn₅Se₈(001), with [4-40-1] along [010], in 135.0 Å² and 224 atoms; the film is strained by +3.2% and −4.4% in the plane and +0.7% along its normal", "values": {"valence_offset_eV": 0.22, "conduction_offset_eV": 2.23, "work_of_separation_J_per_m2": 0.51, "shortest_distance_across_A": 2.46, "interface_dipole_eV": -0.51, "alignment": "staggered (type II), with the lower conduction edge in AgIn₅Se₈ and the higher valence edge in KErS₂"}, "standard_errors": {}, "definitions": {"valence_offset_eV": "The film's valence edge less the substrate's.", "conduction_offset_eV": "The film's conduction edge less the substrate's.", "work_of_separation_J_per_m2": "The energy to part the interface into two relaxed slabs, with the film still strained.", "shortest_distance_across_A": "The shortest distance between an atom of the substrate and one of the film.", "interface_dipole_eV": "How far joining raises the film's levels against the substrate's, from where a common vacuum level puts them."}, "search": ["the learned potential PET-MAD, with D3's dispersion, relaxed 32 placings, and has a work of separation of 0.56 J/m² for this one", "AgIn₅Se₈(001) is made neutral by a partly filled outer plane, and ends, before relaxing and in 2 cells of its face, in Ag, Se₄ at 1.4 Å, In₄ at 2.9 Å", "KErS₂ ends, before relaxing and in one cell of its face, in KErS, S at 0.4 Å, KErS at 3.0 Å", "the potential has no spin, and was given Y in place of Er"], "other_endings": [], "bonding": "shortest distance across 2.46 Å (S–Ag, the film's atom first); contacts within 1.17 times their covalent radii and 0.7 Å of both atoms' shortest: S–Ag 1.5 per nm² at 2.46–2.51 Å, K–Se 3.0 per nm² at 3.15–3.28 Å, Er–Se 3.0 per nm² at 3.17–3.33 Å, Er–Ag 1.5 per nm² at 3.18–3.19 Å", "structure": {"cell_A": [[0.0, 11.618, 0.0], [-11.618, 0.0, 0.0], [0.0, 0.0, 56.0]], "symbols": "Ag Se Se Se Se In In In In Se Se Se Se In In Se Se Se Se In In In In Se Se Se Se Ag Ag Se Se Se Se In In In In Se Se Se Se In In Se Se Se Se In In In In Se Se Se Se Ag Ag Se Se Se Se In In In In Se Se Se Se In In Se Se Se Se In In In In Se Se Se Se Ag Ag Se Se Se Se In In In In Se Se Se Se In In Se Se Se Se In In In In Se Se Se Se Ag S K Er S S K Er S S K Er S S K Er S S K Er S S K Er S S K Er S S K Er S S K Er S S K Er S S K Er S S K Er S S K Er S S K Er S S K Er S S K Er S S K Er S S K Er S S K Er S S K Er S S K Er S S K Er S S K Er S S K Er S S K Er S S K Er S S K Er S S K Er S", "substrate_atoms": 112, "positions_from_the_learned_potential_A": [[-0.0, 0.0, 6.98], [-1.73, 1.73, 7.18], [-4.37, 4.37, 7.11], [-7.25, 1.46, 7.12], [-9.89, 4.08, 7.18], [-11.62, 2.91, 8.72], [-3.01, 11.6, 8.67], [-5.81, 2.91, 8.62], [-8.6, 0.02, 8.68], [-1.34, 4.53, 10.35], [-4.52, 1.35, 10.37], [-7.1, 4.46, 10.37], [-10.28, 1.29, 10.35], [-2.9, 2.9, 11.68], [-8.71, 2.9, 11.68], [-1.31, 1.31, 12.99], [-4.5, 4.5, 12.99], [-7.11, 1.31, 12.99], [-10.31, 4.5, 12.99], [-2.9, 0.0, 14.67], [0.0, 2.9, 14.67], [-8.71, 0.0, 14.67], [-5.81, 2.9, 14.67], [-1.6, 4.21, 16.19], [-4.21, 1.6, 16.19], [-7.41, 4.21, 16.19], [-10.02, 1.6, 16.19], [0.0, 0.0, 17.55], [-5.81, 0.0, 17.55], [-1.6, 1.6, 18.91], [-4.21, 4.21, 18.91], [-7.41, 1.6, 18.91], [-10.02, 4.21, 18.91], [0.0, 2.9, 20.43], [-2.9, 0.0, 20.43], [-5.81, 2.9, 20.43], [-8.71, 0.0, 20.43], [-1.31, 4.5, 22.11], [-4.5, 1.31, 22.11], [-7.11, 4.5, 22.11], [-10.31, 1.31, 22.11], [-2.9, 2.9, 23.42], [-8.71, 2.9, 23.42], [-1.33, 1.34, 24.76], [-4.46, 4.5, 24.79], [-7.13, 1.27, 24.76], [-10.31, 4.49, 24.75], [-2.86, 11.57, 26.41], [-11.61, 2.9, 26.44], [-8.79, 0.0, 26.43], [-5.81, 2.88, 26.37], [-1.49, 4.28, 27.99], [-4.18, 1.61, 27.94], [-7.39, 4.2, 27.89], [-10.05, 1.58, 27.91], [-6.26, 0.33, 28.77], [-0.0, 5.81, 6.98], [-1.73, 7.54, 7.18], [-4.37, 10.18, 7.11], [-7.25, 7.27, 7.12], [-9.89, 9.89, 7.18], [-11.62, 8.72, 8.72], [-3.01, 5.8, 8.67], [-5.81, 8.72, 8.62], [-8.6, 5.83, 8.68], [-1.34, 10.34, 10.35], [-4.52, 7.16, 10.37], [-7.1, 10.27, 10.37], [-10.28, 7.1, 10.35], [-2.9, 8.71, 11.68], [-8.71, 8.71, 11.68], [-1.31, 7.11, 12.99], [-4.5, 10.31, 12.99], [-7.11, 7.11, 12.99], [-10.31, 10.31, 12.99], [-2.9, 5.81, 14.67], [0.0, 8.71, 14.67], [-8.71, 5.81, 14.67], [-5.81, 8.71, 14.67], [-1.6, 10.02, 16.19], [-4.21, 7.41, 16.19], [-7.41, 10.02, 16.19], [-10.02, 7.41, 16.19], [0.0, 5.81, 17.55], [-5.81, 5.81, 17.55], [-1.6, 7.41, 18.91], [-4.21, 10.02, 18.91], [-7.41, 7.41, 18.91], [-10.02, 10.02, 18.91], [0.0, 8.71, 20.43], [-2.9, 5.81, 20.43], [-5.81, 8.71, 20.43], [-8.71, 5.81, 20.43], [-1.31, 10.31, 22.11], [-4.5, 7.11, 22.11], [-7.11, 10.31, 22.11], [-10.31, 7.11, 22.11], [-2.9, 8.71, 23.42], [-8.71, 8.71, 23.42], [-1.3, 7.15, 24.78], [-4.51, 10.31, 24.78], [-7.14, 7.12, 24.79], [-10.31, 10.24, 24.78], [-2.83, 5.8, 26.45], [-0.01, 8.69, 26.51], [-8.75, 5.82, 26.44], [-5.81, 8.69, 26.43], [-1.33, 10.3, 27.93], [-4.1, 7.5, 27.92], [-7.55, 9.88, 27.94], [-10.25, 7.14, 28.0], [-5.17, 5.27, 28.75], [-3.08, 8.75, 49.01], [-2.87, 5.64, 49.02], [-11.52, 2.67, 48.59], [-11.4, 5.45, 48.6], [-11.58, 2.73, 45.95], [-2.69, 8.36, 45.86], [-11.45, 5.5, 45.86], [-2.55, 5.32, 45.65], [-11.42, 5.45, 43.09], [-11.22, 2.38, 42.88], [-2.51, 5.29, 42.88], [-2.31, 8.04, 42.67], [-2.49, 5.24, 40.16], [-11.01, 5.08, 39.95], [-2.3, 7.99, 39.95], [-10.82, 2.02, 39.74], [-2.29, 7.94, 37.23], [-2.09, 4.87, 37.01], [-10.8, 1.97, 37.01], [-10.61, 4.72, 36.8], [-10.75, 1.92, 34.27], [-1.86, 7.58, 34.03], [-10.59, 4.67, 34.02], [-1.71, 4.51, 33.86], [-10.57, 4.63, 31.32], [-10.42, 1.53, 31.02], [-1.66, 4.55, 31.1], [-1.46, 7.18, 30.94], [-0.17, 0.03, 49.01], [-11.58, 8.54, 49.02], [-8.62, 5.58, 48.59], [-8.49, 8.35, 48.6], [-8.68, 5.64, 45.95], [-11.4, 11.27, 45.86], [-8.54, 8.41, 45.86], [-11.26, 8.22, 45.65], [-8.51, 8.35, 43.09], [-8.32, 5.29, 42.88], [-11.22, 8.2, 42.88], [-11.03, 10.94, 42.67], [-11.21, 8.14, 40.16], [-8.11, 7.99, 39.95], [-11.01, 10.89, 39.95], [-7.91, 4.92, 39.74], [-11.0, 10.84, 37.23], [-10.81, 7.78, 37.01], [-7.9, 4.88, 37.01], [-7.71, 7.62, 36.8], [-7.84, 4.82, 34.28], [-10.6, 10.47, 34.02], [-7.69, 7.55, 34.02], [-10.41, 7.4, 33.87], [-7.64, 7.52, 31.32], [-7.55, 4.44, 31.09], [-10.43, 7.4, 31.11], [-10.19, 10.06, 30.95], [-8.89, 2.94, 49.01], [-8.68, 11.45, 49.02], [-5.71, 8.48, 48.59], [-5.59, 11.26, 48.6], [-5.77, 8.54, 45.95], [-8.5, 2.56, 45.86], [-5.64, 11.31, 45.86], [-8.36, 11.13, 45.65], [-5.61, 11.26, 43.09], [-5.41, 8.19, 42.88], [-8.31, 11.1, 42.88], [-8.12, 2.23, 42.67], [-8.3, 11.05, 40.16], [-5.2, 10.89, 39.95], [-8.11, 2.18, 39.95], [-5.01, 7.83, 39.74], [-8.1, 2.13, 37.23], [-7.9, 10.68, 37.01], [-5.0, 7.78, 37.01], [-4.8, 10.53, 36.8], [-4.94, 7.75, 34.28], [-7.7, 1.76, 34.01], [-4.78, 10.48, 34.02], [-7.52, 10.31, 33.89], [-4.78, 10.5, 31.3], [-4.52, 7.47, 31.14], [-7.57, 10.24, 31.19], [-7.27, 1.34, 30.87], [-5.98, 5.84, 49.01], [-5.77, 2.73, 49.02], [-2.81, 11.39, 48.59], [-2.68, 2.54, 48.6], [-2.87, 11.45, 45.95], [-5.59, 5.46, 45.86], [-2.73, 2.6, 45.86], [-5.45, 2.41, 45.65], [-2.7, 2.54, 43.09], [-2.51, 11.1, 42.88], [-5.41, 2.39, 42.88], [-5.22, 5.13, 42.67], [-5.4, 2.34, 40.16], [-2.3, 2.18, 39.95], [-5.2, 5.08, 39.95], [-2.1, 10.73, 39.74], [-5.19, 5.03, 37.23], [-5.0, 1.97, 37.01], [-2.09, 10.69, 37.01], [-1.9, 1.81, 36.8], [-2.05, 10.65, 34.27], [-4.78, 4.7, 34.04], [-1.86, 1.78, 34.02], [-4.62, 1.62, 33.88], [-1.87, 1.77, 31.32], [-1.68, 10.28, 31.03], [-4.57, 1.62, 31.19], [-4.41, 4.33, 30.92]], "relaxed_positions_A": [[-0.0, 0.0, 6.98], [-1.73, 1.73, 7.18], [-4.37, 4.37, 7.11], [-7.25, 1.46, 7.12], [-9.89, 4.08, 7.18], [-11.62, 2.91, 8.72], [-3.01, 11.6, 8.67], [-5.81, 2.91, 8.62], [-8.6, 0.02, 8.68], [-1.34, 4.53, 10.35], [-4.52, 1.35, 10.37], [-7.1, 4.46, 10.37], [-10.28, 1.29, 10.35], [-2.9, 2.9, 11.68], [-8.71, 2.9, 11.68], [-1.31, 1.31, 12.99], [-4.5, 4.5, 12.99], [-7.11, 1.31, 12.99], [-10.31, 4.5, 12.99], [-2.9, 0.0, 14.67], [0.0, 2.9, 14.67], [-8.71, 0.0, 14.67], [-5.81, 2.9, 14.67], [-1.6, 4.21, 16.19], [-4.21, 1.6, 16.19], [-7.41, 4.21, 16.19], [-10.02, 1.6, 16.19], [0.0, 0.0, 17.55], [-5.81, 0.0, 17.55], [-1.6, 1.6, 18.91], [-4.21, 4.21, 18.91], [-7.41, 1.6, 18.91], [-10.02, 4.21, 18.91], [0.0, 2.9, 20.43], [-2.9, 0.0, 20.43], [-5.81, 2.9, 20.43], [-8.71, 0.0, 20.43], [-1.31, 4.5, 22.11], [-4.5, 1.31, 22.11], [-7.11, 4.5, 22.11], [-10.31, 1.31, 22.11], [-2.9, 2.9, 23.42], [-8.71, 2.9, 23.42], [-1.32, 1.34, 24.73], [-4.46, 4.51, 24.77], [-7.13, 1.26, 24.72], [-10.31, 4.49, 24.73], [-2.86, 11.57, 26.4], [-11.61, 2.89, 26.44], [-8.77, -0.02, 26.42], [-5.81, 2.87, 26.35], [-1.53, 4.23, 27.99], [-4.21, 1.57, 27.92], [-7.35, 4.23, 27.86], [-10.0, 1.6, 27.89], [-6.22, 0.26, 28.87], [-0.0, 5.81, 6.98], [-1.73, 7.54, 7.18], [-4.37, 10.18, 7.11], [-7.25, 7.27, 7.12], [-9.89, 9.89, 7.18], [-11.62, 8.72, 8.72], [-3.01, 5.8, 8.67], [-5.81, 8.72, 8.62], [-8.6, 5.83, 8.68], [-1.34, 10.34, 10.35], [-4.52, 7.16, 10.37], [-7.1, 10.27, 10.37], [-10.28, 7.1, 10.35], [-2.9, 8.71, 11.68], [-8.71, 8.71, 11.68], [-1.31, 7.11, 12.99], [-4.5, 10.31, 12.99], [-7.11, 7.11, 12.99], [-10.31, 10.31, 12.99], [-2.9, 5.81, 14.67], [0.0, 8.71, 14.67], [-8.71, 5.81, 14.67], [-5.81, 8.71, 14.67], [-1.6, 10.02, 16.19], [-4.21, 7.41, 16.19], [-7.41, 10.02, 16.19], [-10.02, 7.41, 16.19], [0.0, 5.81, 17.55], [-5.81, 5.81, 17.55], [-1.6, 7.41, 18.91], [-4.21, 10.02, 18.91], [-7.41, 7.41, 18.91], [-10.02, 10.02, 18.91], [0.0, 8.71, 20.43], [-2.9, 5.81, 20.43], [-5.81, 8.71, 20.43], [-8.71, 5.81, 20.43], [-1.31, 10.31, 22.11], [-4.5, 7.11, 22.11], [-7.11, 10.31, 22.11], [-10.31, 7.11, 22.11], [-2.9, 8.71, 23.42], [-8.71, 8.71, 23.42], [-1.29, 7.15, 24.76], [-4.51, 10.31, 24.75], [-7.14, 7.1, 24.76], [-10.32, 10.24, 24.77], [-2.81, 5.79, 26.45], [0.0, 8.69, 26.53], [-8.76, 5.83, 26.43], [-5.81, 8.68, 26.41], [-1.27, 10.36, 27.91], [-4.08, 7.5, 27.89], [-7.54, 9.86, 27.92], [-10.32, 7.07, 28.0], [-5.14, 5.27, 28.76], [-3.11, 8.79, 48.93], [-2.91, 5.68, 48.94], [-11.56, 2.71, 48.51], [-11.43, 5.49, 48.52], [-11.62, 2.77, 45.87], [-2.73, 8.4, 45.78], [-11.49, 5.54, 45.77], [-2.59, 5.36, 45.57], [-11.45, 5.49, 43.01], [-11.26, 2.42, 42.8], [-2.54, 5.33, 42.8], [-2.35, 8.08, 42.59], [-2.53, 5.28, 40.08], [-11.05, 5.12, 39.87], [-2.34, 8.03, 39.87], [-10.86, 2.06, 39.65], [-2.32, 7.98, 37.14], [-2.13, 4.91, 36.93], [-10.84, 2.01, 36.93], [-10.65, 4.76, 36.72], [-10.78, 1.96, 34.22], [-1.88, 7.6, 34.0], [-10.6, 4.68, 33.99], [-1.71, 4.52, 33.81], [-10.58, 4.65, 31.29], [-10.44, 1.53, 31.01], [-1.65, 4.56, 31.14], [-1.45, 7.17, 30.88], [-0.21, 0.07, 48.93], [-11.62, 8.58, 48.94], [-8.66, 5.62, 48.51], [-8.53, 8.39, 48.52], [-8.72, 5.68, 45.87], [-11.44, 11.31, 45.78], [-8.58, 8.45, 45.77], [-11.3, 8.26, 45.57], [-8.55, 8.39, 43.01], [-8.35, 5.33, 42.8], [-11.26, 8.24, 42.8], [-11.06, 10.98, 42.59], [-11.25, 8.18, 40.08], [-8.15, 8.03, 39.87], [-11.05, 10.93, 39.87], [-7.95, 4.96, 39.65], [-11.04, 10.88, 37.14], [-10.84, 7.82, 36.93], [-7.94, 4.92, 36.93], [-7.74, 7.66, 36.72], [-7.87, 4.85, 34.22], [-10.63, 10.49, 34.0], [-7.69, 7.56, 34.0], [-10.41, 7.4, 33.82], [-7.65, 7.55, 31.29], [-7.55, 4.45, 31.09], [-10.43, 7.41, 31.15], [-10.18, 10.05, 30.9], [-8.92, 2.98, 48.93], [-8.72, 11.49, 48.94], [-5.75, 8.52, 48.51], [-5.62, 11.3, 48.52], [-5.81, 8.58, 45.87], [-8.54, 2.59, 45.78], [-5.68, 11.35, 45.77], [-8.39, 11.16, 45.57], [-5.64, 11.3, 43.01], [-5.45, 8.23, 42.8], [-8.35, 11.14, 42.8], [-8.16, 2.27, 42.59], [-8.34, 11.09, 40.08], [-5.24, 10.93, 39.87], [-8.15, 2.22, 39.87], [-5.05, 7.87, 39.65], [-8.13, 2.17, 37.14], [-7.94, 10.72, 36.93], [-5.03, 7.82, 36.93], [-4.84, 10.56, 36.72], [-4.97, 7.79, 34.23], [-7.72, 1.78, 34.01], [-4.79, 10.5, 34.0], [-7.52, 10.31, 33.85], [-4.8, 10.52, 31.27], [-4.53, 7.48, 31.14], [-7.59, 10.25, 31.23], [-7.27, 1.34, 30.88], [-6.02, 5.88, 48.93], [-5.81, 2.77, 48.94], [-2.85, 11.43, 48.51], [-2.72, 2.58, 48.52], [-2.91, 11.49, 45.87], [-5.63, 5.5, 45.78], [-2.77, 2.64, 45.77], [-5.49, 2.45, 45.57], [-2.74, 2.58, 43.01], [-2.54, 11.14, 42.8], [-5.45, 2.43, 42.8], [-5.25, 5.17, 42.59], [-5.44, 2.37, 40.08], [-2.34, 2.22, 39.87], [-5.24, 5.12, 39.87], [-2.14, 10.77, 39.65], [-5.23, 5.07, 37.14], [-5.03, 2.01, 36.93], [-2.13, 10.72, 36.93], [-1.93, 1.85, 36.72], [-2.09, 10.69, 34.22], [-4.79, 4.72, 34.02], [-1.87, 1.79, 33.99], [-4.62, 1.63, 33.84], [-1.9, 1.8, 31.29], [-1.69, 10.29, 31.03], [-4.58, 1.62, 31.23], [-4.38, 4.31, 30.9]], "largest_force_eV_per_A": 0.027}, "notes_on_the_results": {"warnings": ["AgIn₅Se₈'s bare levels, and so the dipole, are those of its partly filled plane, and may be far from a real surface's. So may the line-up, where the crystals hardly bond.", "In the slab of KErS₂, the elements' potentials have shifted from the bulk's by amounts that differ by 0.38 eV, and their mean places its edges."]}, "run_times": ["structure search with the learned potential PET-MAD and D3 (224 atoms): 240 s on 16 vCPUs (Intel Xeon).", "r²SCAN+rVV10 potentials and edges of a bulk crystal in our DFT code, 2 runs (4 to 14 atoms): 4 to 7 s each on 16 vCPUs (AMD EPYC).", "HSE06 band edges of a bulk crystal in our DFT code (14 atoms): 17 s on 16 vCPUs (AMD EPYC).", "HSE06 band edges of a bulk crystal in our DFT code (4 atoms): 20 s on 16 vCPUs (AMD EPYC).", "r²SCAN+rVV10 relaxation of a slab in our DFT code, 3 runs (112 to 224 atoms): 128 to 2,015 s each on 16 vCPUs (AMD EPYC, Intel Xeon).", "r²SCAN+rVV10 single point of a slab in our DFT code, 3 runs (112 to 224 atoms): 49 to 396 s each on 16 vCPUs (AMD EPYC)."]}